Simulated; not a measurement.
{"material": "P4₁2₁2 TeO₂(101) on P-31m CaSb₂O₆(11-20)", "family": "junctions of semiconductors and insulators", "design": {"substrate": "CaSb2O6", "film": "TeO2", "fit": 1}, "method": "One abrupt interface between two stoichiometric slabs in vacuum, at 0 K, with the film strained to the substrate. Indices are on the axes of each space group's standard setting. Each crystal was relaxed beforehand in r²SCAN+rVV10 in VASP. The learned potential PET-MAD ranked its faces and endings, and with D3 chose the arrangement, and but for magnetic metals and some other magnets set the film's thinning and inner displacements and each slab's far face, which DFT holds as they are. r²SCAN+rVV10 in our DFT code (PAW, 480 eV, dipole correction) relaxed up to 6 Å on each side of the interface, and the same atoms of each slab alone, for up to three pairs of endings. The values are those of the pair with the highest work of separation less the cost of its two cuts, which is the potential's less what the bare slabs gain in DFT. Band edges are those of the unstrained bulk crystals in HSE06, plus any spin–orbit shift from r²SCAN in VASP, lined up by the atoms' potentials in each slab's middle, and followed to the interface along any field there.", "check_against_measurements": {"summary": "The valence offsets were compared with published measurements on 103 pairs, whatever face was measured, and the conduction offsets on 40, many of them derived from measured gaps. They were 0.91 and 0.93 eV off (root mean square). Half of the valence offsets were within 0.38 eV, but 19 missed by over 1 eV, and the worst by 3.9 eV. Sorted afterwards, those with a face that is said to be made neutral by a partly filled plane, or with a warning of a field, did no better than predicting no change, and those with a gap of over 6 eV were about 1.2 eV off. The work and the dipole are unchecked. About a fifth of the library was added after this comparison: most of its magnets, ordered alloys and semimetals, every crystal of over 24 atoms, and those with Pr, Nd or a noble gas.", "properties": {"valence offset": {"bar": "missed, with a mean error in a change of 0.92 eV, against a bar of 0.35 and 1.76 for predicting no change", "least_change_taken_as_resolved": "0.95 eV"}, "conduction offset": {"bar": "missed, with a mean error in a change of 0.70 eV, against a bar of 0.35 and 1.42 for predicting no change", "least_change_taken_as_resolved": "0.95 eV"}}}, "warnings": ["Nothing tests how far the two crystals would react in time, or whether this interface could be grown. Other faces, endings or oxygen contents can give very different values."], "caution": "Some of these results are doubtful; see the notes after them.", "substrate": {"formula": "CaSb2O6", "space_group": "P-31m", "lattice_lengths_A": [5.253, 5.253, 4.989], "face": "(11-20)", "cells_in_the_ending": 1, "outer_planes_before_relaxing": "O₃, CaSb₂ at 1.0 Å, O₃ at 1.8 Å, O₃ at 2.7 Å", "on_the_relaxed_bare_face": "each element's outermost atom lies at a depth of 0.0 Å for O, 0.9 Å for Ca and 1.0 Å for Sb", "hse06_gap_eV": 4.8, "r2scan_rvv10_gap_without_spin_orbit_coupling_eV": 3.64, "spin_orbit_coupling_included": true, "bare_ionisation_energy_eV": 9.18, "bare_electron_affinity_eV": 4.38}, "film": {"formula": "TeO2", "space_group": "P4_12_12", "lattice_lengths_A": [4.776, 4.776, 7.6], "face": "(101)", "cells_in_the_ending": 1, "outer_planes_before_relaxing": "TeO₂, TeO at 0.9 Å, O at 1.2 Å, TeO at 1.7 Å", "on_the_relaxed_bare_face": "each element's outermost atom lies at a depth of 0.0 Å for O and 0.0 Å for Te", "note": "The lattice lengths are the unstrained crystal's, and the bare levels the strained film's.", "hse06_gap_eV": 4.13, "r2scan_rvv10_gap_without_spin_orbit_coupling_eV": 3.46, "spin_orbit_coupling_included": true, "bare_ionisation_energy_eV": 7.03, "bare_electron_affinity_eV": 2.9}, "fit": "1 cell of TeO₂(101) on 1 of CaSb₂O₆(11-20), with [010] along [0001], in 45.4 Å² and 123 atoms; the film is strained by +4.5% and +1.4% in the plane and −2.6% along its normal", "values": {"valence_offset_eV": 1.56, "conduction_offset_eV": 0.88, "work_of_separation_J_per_m2": 1.29, "shortest_distance_across_A": 1.98, "interface_dipole_eV": -0.59, "alignment": "staggered (type II), with the lower conduction edge in CaSb₂O₆ and the higher valence edge in TeO₂"}, "standard_errors": {}, "definitions": {"valence_offset_eV": "The film's valence edge less the substrate's.", "conduction_offset_eV": "The film's conduction edge less the substrate's.", "work_of_separation_J_per_m2": "The energy to part the interface into two relaxed slabs, with the film still strained.", "shortest_distance_across_A": "The shortest distance between an atom of the substrate and one of the film.", "interface_dipole_eV": "How far joining raises the film's levels against the substrate's, from where a common vacuum level puts them."}, "search": ["the learned potential PET-MAD, with D3's dispersion, relaxed 32 placings, and has a work of separation of 1.33 J/m² for this one", "CaSb₂O₆ ends, before relaxing and in one cell of its face, in O₃, CaSb₂ at 1.0 Å, O₃ at 1.8 Å, O₃ at 2.7 Å", "TeO₂ ends, before relaxing and in one cell of its face, in TeO₂, TeO at 0.9 Å, O at 1.2 Å, TeO at 1.7 Å", "TeO₂ is chiral, and the search may have laid it in either hand"], "other_endings": [], "bonding": "shortest distance across 1.98 Å (O–Sb, the film's atom first); contacts within 1.17 times their covalent radii and 0.7 Å of both atoms' shortest: O–Sb 4.4 per nm² at 1.98–1.99 Å, Te–O 4.4 per nm² at 2.11–2.13 Å", "structure": {"cell_A": [[4.989, 0.0, 0.0], [0.0, 9.098, 0.0], [0.0, 0.0, 51.2]], "symbols": "O O O Ca Sb Sb O O O O O O Ca Sb Sb O O O O O O Ca Sb Sb O O O O O O Ca Sb Sb O O O O O O Ca Sb Sb O O O O O O Ca Sb Sb O O O O O O Ca Sb Sb O O O Te O O O Te O O Te O O O Te Te O O O Te O O Te O O O Te Te O O O Te O O Te O O O Te Te O O O Te O O Te O O O Te Te O O O Te O O Te O O O Te", "substrate_atoms": 63, "positions_from_the_learned_potential_A": [[1.41, 1.65, 6.75], [1.41, 7.45, 6.75], [1.21, 4.55, 6.98], [0.14, 9.1, 7.71], [2.19, 6.09, 7.74], [2.19, 3.01, 7.74], [3.44, 4.55, 8.2], [3.52, 7.34, 8.66], [3.52, 1.75, 8.66], [1.33, 6.2, 9.5], [1.33, 2.9, 9.5], [1.4, 9.1, 9.68], [4.9, 4.55, 10.36], [2.5, 1.52, 10.36], [2.5, 7.57, 10.36], [3.6, 9.1, 11.03], [3.59, 2.87, 11.34], [3.59, 6.22, 11.34], [1.4, 1.67, 12.03], [1.4, 7.42, 12.03], [1.4, 4.55, 12.3], [0.0, 9.1, 13.0], [2.49, 6.07, 13.0], [2.49, 3.03, 13.0], [3.59, 4.55, 13.69], [3.59, 7.42, 13.96], [3.59, 1.67, 13.96], [1.4, 6.22, 14.66], [1.4, 2.88, 14.66], [1.4, 9.1, 14.93], [0.0, 4.55, 15.62], [2.49, 1.52, 15.62], [2.49, 7.58, 15.62], [3.59, 9.1, 16.32], [3.59, 2.88, 16.59], [3.59, 6.22, 16.59], [1.4, 1.67, 17.28], [1.4, 7.42, 17.28], [1.4, 4.55, 17.56], [0.0, 9.1, 18.25], [2.49, 6.07, 18.25], [2.49, 3.03, 18.25], [3.59, 4.55, 18.94], [3.57, 7.44, 19.21], [3.56, 1.65, 19.21], [1.41, 6.22, 19.93], [1.4, 2.89, 19.93], [1.36, 0.0, 20.25], [0.04, 4.55, 20.91], [2.48, 1.53, 20.88], [2.49, 7.58, 20.88], [3.58, 0.01, 21.54], [3.68, 2.82, 21.8], [3.69, 6.32, 21.84], [1.48, 1.69, 22.61], [1.48, 7.42, 22.6], [1.57, 4.54, 22.78], [4.94, 9.06, 23.32], [2.65, 6.06, 23.51], [2.69, 3.05, 23.51], [3.8, 4.57, 24.1], [3.55, 7.48, 24.61], [3.65, 1.57, 24.45], [0.36, 2.89, 44.44], [4.57, 4.99, 44.38], [1.16, 1.12, 44.45], [1.07, 7.46, 44.01], [2.43, 8.73, 43.73], [1.61, 3.66, 43.25], [4.05, 2.26, 43.12], [0.03, 6.02, 42.88], [3.63, 7.3, 42.7], [3.51, 4.85, 41.8], [2.12, 0.26, 41.96], [2.93, 3.08, 41.73], [0.46, 9.09, 40.64], [4.67, 2.73, 40.56], [0.95, 7.29, 40.36], [1.55, 4.62, 39.87], [2.63, 6.17, 39.66], [1.51, 0.93, 39.36], [4.01, 8.64, 39.13], [0.14, 3.39, 38.84], [4.08, 4.96, 38.65], [3.46, 2.31, 38.1], [2.16, 6.77, 37.93], [2.97, 0.48, 37.86], [0.48, 6.51, 36.69], [4.65, 0.2, 36.62], [0.96, 4.67, 36.45], [1.58, 2.03, 35.92], [2.63, 3.59, 35.72], [1.51, 7.45, 35.42], [4.01, 6.06, 35.19], [0.14, 0.81, 34.9], [4.08, 2.38, 34.71], [3.46, 8.83, 34.16], [2.16, 4.2, 33.99], [2.97, 7.0, 33.92], [0.48, 3.93, 32.75], [4.65, 6.72, 32.68], [0.96, 2.1, 32.52], [1.58, 8.55, 31.98], [2.63, 1.02, 31.78], [1.51, 4.88, 31.49], [4.01, 3.49, 31.25], [0.11, 7.34, 30.93], [4.09, 8.93, 30.79], [3.42, 6.3, 30.3], [2.12, 1.55, 30.04], [3.02, 4.48, 29.96], [0.36, 1.5, 28.9], [4.79, 4.36, 28.86], [0.72, 8.98, 28.15], [1.86, 5.59, 27.69], [2.66, 7.05, 26.47], [1.54, 2.59, 27.75], [4.1, 2.18, 27.07], [0.32, 4.59, 27.04], [4.33, 6.34, 26.97], [1.73, 3.0, 25.26], [1.58, 6.04, 25.21], [2.57, 1.56, 26.24]], "relaxed_positions_A": [[1.41, 1.65, 6.75], [1.41, 7.45, 6.75], [1.21, 4.55, 6.98], [0.14, 9.1, 7.71], [2.19, 6.09, 7.74], [2.19, 3.01, 7.74], [3.44, 4.55, 8.2], [3.52, 7.34, 8.66], [3.52, 1.75, 8.66], [1.33, 6.2, 9.5], [1.33, 2.9, 9.5], [1.4, 9.1, 9.68], [4.9, 4.55, 10.36], [2.5, 1.52, 10.36], [2.5, 7.57, 10.36], [3.6, 9.1, 11.03], [3.59, 2.87, 11.34], [3.59, 6.22, 11.34], [1.4, 1.67, 12.03], [1.4, 7.42, 12.03], [1.4, 4.55, 12.3], [0.0, 9.1, 13.0], [2.49, 6.07, 13.0], [2.49, 3.03, 13.0], [3.59, 4.55, 13.69], [3.59, 7.42, 13.96], [3.59, 1.67, 13.96], [1.4, 6.22, 14.66], [1.4, 2.88, 14.66], [1.4, 9.1, 14.93], [0.0, 4.55, 15.62], [2.49, 1.52, 15.62], [2.49, 7.58, 15.62], [3.59, 9.1, 16.32], [3.59, 2.88, 16.59], [3.59, 6.22, 16.59], [1.4, 1.67, 17.28], [1.4, 7.42, 17.28], [1.4, 4.55, 17.56], [0.0, 9.1, 18.25], [2.49, 6.07, 18.25], [2.49, 3.03, 18.25], [3.59, 4.55, 18.94], [3.57, 7.44, 19.2], [3.56, 1.65, 19.2], [1.41, 6.22, 19.92], [1.4, 2.88, 19.91], [1.37, 0.0, 20.23], [0.05, 4.56, 20.93], [2.48, 1.53, 20.87], [2.5, 7.59, 20.87], [3.59, 0.01, 21.52], [3.67, 2.83, 21.78], [3.69, 6.32, 21.83], [1.48, 1.7, 22.58], [1.49, 7.42, 22.58], [1.57, 4.55, 22.76], [4.93, 9.06, 23.32], [2.65, 6.07, 23.51], [2.69, 3.05, 23.49], [3.8, 4.57, 24.08], [3.57, 7.47, 24.6], [3.64, 1.57, 24.4], [0.36, 2.84, 44.4], [4.57, 4.94, 44.35], [1.17, 1.08, 44.41], [1.07, 7.41, 43.97], [2.43, 8.68, 43.7], [1.62, 3.61, 43.22], [4.05, 2.21, 43.08], [0.03, 5.97, 42.85], [3.63, 7.25, 42.67], [3.52, 4.8, 41.77], [2.12, 0.21, 41.93], [2.94, 3.03, 41.69], [0.47, 9.04, 40.6], [4.67, 2.68, 40.52], [0.96, 7.24, 40.33], [1.56, 4.57, 39.84], [2.63, 6.12, 39.62], [1.51, 0.88, 39.33], [4.01, 8.59, 39.09], [0.14, 3.34, 38.8], [4.09, 4.91, 38.61], [3.46, 2.26, 38.07], [2.17, 6.72, 37.9], [2.97, 0.43, 37.83], [0.48, 6.46, 36.66], [4.66, 0.15, 36.59], [0.96, 4.62, 36.42], [1.59, 1.98, 35.88], [2.63, 3.54, 35.69], [1.51, 7.4, 35.39], [4.01, 6.01, 35.15], [0.14, 0.76, 34.86], [4.09, 2.33, 34.67], [3.46, 8.78, 34.13], [2.17, 4.15, 33.96], [2.97, 6.95, 33.89], [0.48, 3.88, 32.72], [4.66, 6.67, 32.65], [0.96, 2.05, 32.48], [1.59, 8.5, 31.95], [2.63, 0.97, 31.75], [1.51, 4.83, 31.45], [4.01, 3.44, 31.22], [0.12, 7.29, 30.9], [4.1, 8.87, 30.72], [3.42, 6.25, 30.26], [2.11, 1.49, 30.0], [3.01, 4.44, 29.96], [0.39, 1.45, 28.87], [4.78, 4.31, 28.82], [0.78, 8.96, 28.07], [1.85, 5.53, 27.62], [2.64, 7.02, 26.46], [1.5, 2.56, 27.69], [4.08, 2.11, 27.03], [0.28, 4.55, 27.02], [4.32, 6.31, 26.97], [1.73, 3.01, 25.23], [1.56, 6.06, 25.17], [2.53, 1.54, 26.2]], "largest_force_eV_per_A": 0.185}, "notes_on_the_results": {"warnings": ["The joined cell has rearranged, moving an atom of O in TeO₂ by 2.3 Å, and another search could end elsewhere.", "The crystals have begun to react or mix, and the values include that. These atoms have lost at least half of their shortest bonds to their own crystal, and are bonded to the other: 1 O of TeO₂ (from Te to Sb)."]}, "run_times": ["structure search with the learned potential PET-MAD and D3 (123 atoms): 509 s on 16 vCPUs (AMD EPYC).", "r²SCAN+rVV10 potentials and edges of a bulk crystal in our DFT code, 2 runs (9 to 12 atoms): 4 to 5 s each on 16 vCPUs (AMD EPYC).", "HSE06 band edges of a bulk crystal in our DFT code, 2 runs (9 to 12 atoms): 10 s each on 16 vCPUs (AMD EPYC).", "r²SCAN+rVV10 relaxation of a slab in our DFT code, 3 runs (60 to 123 atoms): 56 to 444 s each on 16 vCPUs (AMD EPYC, Intel Xeon).", "r²SCAN+rVV10 single point of a slab in our DFT code, 3 runs (60 to 123 atoms): 31 to 158 s each on 16 vCPUs (AMD EPYC)."]}